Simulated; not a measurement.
{"series": "Adsorption of Cl2 on bixbyite Y₂O₃(111)", "what_changes": "how the surface is ended", "about": "These values are gathered from the members' own records, and the series may have further members that aren't given here. A pair of members is compared in the methods that have both. The methods disagree on it if two put it in opposite orders, each by more than any stated margin, and it's otherwise too close to tell if one is within that margin. Signs are counted likewise. A percentage is null where the mean size is within the margin. Agreement between methods doesn't show that they're right.", "quantities": [{"quantity": "adsorption energy, in eV", "methods_and_checks": ["Plane-wave PAW DFT, with one adsorbate in a periodic slab's cell. A learned potential proposed the poses, r²SCAN+rVV10 relaxed the best, and the other functionals took its lowest structure, which they relaxed again on metals and left as it was elsewhere, so another form may be lower in them. Each value is for the lowest structure found in which the adsorbate stays whole, counted from the clean slab and the free adsorbate, and is negative for binding. A member that reacted in every start, or in effect in its lowest structure, is missing. Reactions weren't searched for and no barrier was calculated, so a member with no remark on a lower product may be only metastable too. Members can also differ in their cell, as each one's coverage shows, and unlike surfaces in their slab's thickness and in how fully they're ended."], "members": [{"member": "fluorinated bixbyite Y₂O₃(111), with 3.1 bridging F per nm²", "note": "0.5 per nm²; Cl bonded to the surface's Y at 2.73 Å, with 1 Cl–Cl bond much stretched; the search also met a lower product of a reaction, at -2.19 eV in r²SCAN+rVV10; its class is unchecked against measurements; its own record has a doubt", "r²SCAN+rVV10": -0.99, "rev-vdW-DF2": -0.84, "RPBE-D3": -0.5, "HSE06-D3": -0.71, "ωB97M-V": -0.38}, {"member": "hydroxylated bixbyite Y₂O₃(111), with 3.1 bridging OH per nm²", "note": "0.5 per nm²; Cl bonded to the surface's O at 1.88 Å, hydrogen-bonded, with 1 Cl–Cl bond much stretched; its class is unchecked against measurements; its own record has a doubt", "r²SCAN+rVV10": -1.36, "rev-vdW-DF2": -1.2, "RPBE-D3": -1.02, "HSE06-D3": -1.22, "ωB97M-V": -0.86}], "agreement": {"margin": 0.05, "all methods": {"on_each_member's_sign": {"agree": 2, "disagree": 0}, "on_each_pair's_order": {"agree": 1, "disagree": 0}}, "rev-vdW-DF2 against r²SCAN+rVV10": {"on_each_member's_sign": {"agree": 2, "disagree": 0}, "on_each_pair's_order": {"agree": 1, "disagree": 0}, "mean_difference": 0.155, "mean_absolute_difference_as_percent_of_the_mean_size": 13.2, "mean_absolute_difference_in_changes_between_members_as_percent_of_their_mean_size": 2.7}, "RPBE-D3 against r²SCAN+rVV10": {"on_each_member's_sign": {"agree": 2, "disagree": 0}, "on_each_pair's_order": {"agree": 1, "disagree": 0}, "mean_difference": 0.415, "mean_absolute_difference_as_percent_of_the_mean_size": 35.3, "mean_absolute_difference_in_changes_between_members_as_percent_of_their_mean_size": 40.5}, "HSE06-D3 against r²SCAN+rVV10": {"on_each_member's_sign": {"agree": 2, "disagree": 0}, "on_each_pair's_order": {"agree": 1, "disagree": 0}, "mean_difference": 0.21, "mean_absolute_difference_as_percent_of_the_mean_size": 17.9, "mean_absolute_difference_in_changes_between_members_as_percent_of_their_mean_size": 37.8}, "ωB97M-V against r²SCAN+rVV10": {"on_each_member's_sign": {"agree": 2, "disagree": 0}, "on_each_pair's_order": {"agree": 1, "disagree": 0}, "mean_difference": 0.555, "mean_absolute_difference_as_percent_of_the_mean_size": 47.2, "mean_absolute_difference_in_changes_between_members_as_percent_of_their_mean_size": 29.7}}}]}